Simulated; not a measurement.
{"series": "Adsorption of NHx on GaN(0001), with three F for every four top Ga atoms", "what_changes": "the number of H", "about": "These values are gathered from the members' own records, and the series may have further members that aren't given here. A pair of members is compared in the methods that have both. The methods disagree on it if two put it in opposite orders, each by more than any stated margin, and it's otherwise too close to tell if one is within that margin. Signs are counted likewise. A percentage is null where the mean size is within the margin. Agreement between methods doesn't show that they're right.", "quantities": [{"quantity": "adsorption energy, in eV", "methods_and_checks": ["Plane-wave PAW DFT, with one adsorbate in a periodic slab's cell. A learned potential proposed the poses, r²SCAN+rVV10 relaxed the best, and the other functionals took its lowest structure, which they relaxed again on metals and left as it was elsewhere, so another form may be lower in them. Each value is for the lowest structure found in which the adsorbate stays whole, counted from the clean slab and the free adsorbate, and is negative for binding. A member that reacted in every start, or in effect in its lowest structure, is missing. Reactions weren't searched for and no barrier was calculated, so a member with no remark on a lower product may be only metastable too. Members can also differ in their cell, as each one's coverage shows, and unlike surfaces in their slab's thickness and in how fully they're ended."], "members": [{"member": "N", "note": "1.0 per nm²; N bonded to the surface's N at 1.36 Å, with 2 Ga–N bonds of the slab opened, reaching below the outermost atoms; its class is unchecked against measurements", "r²SCAN+rVV10": -2.07, "rev-vdW-DF2": -2.24, "RPBE-D3": -1.96, "HSE06-D3": -2.08, "ωB97M-V": -1.89}, {"member": "NH2", "note": "1.0 per nm²; N bonded to the surface's Ga at 1.95 Å, hydrogen-bonded, with 1 Ga–F bond of the slab opened; its class is unchecked against measurements", "r²SCAN+rVV10": -2.1, "rev-vdW-DF2": -1.91, "RPBE-D3": -1.81, "HSE06-D3": -2.04, "ωB97M-V": -2.02}, {"member": "NH3", "note": "1.0 per nm²; N bonded to the surface's Ga at 1.98 Å, hydrogen-bonded, with 3 Ga–F bonds of the slab opened; its class is unchecked against measurements", "r²SCAN+rVV10": -2.56, "rev-vdW-DF2": -2.34, "RPBE-D3": -2.39, "HSE06-D3": -2.65, "ωB97M-V": -2.5}], "agreement": {"margin": 0.05, "all methods": {"on_each_member's_sign": {"agree": 3, "disagree": 0}, "on_each_pair's_order": {"agree": 2, "disagree": 1}}, "rev-vdW-DF2 against r²SCAN+rVV10": {"on_each_member's_sign": {"agree": 3, "disagree": 0}, "on_each_pair's_order": {"agree": 2, "disagree": 0, "too_close_to_tell": 1}, "mean_difference": 0.08, "mean_absolute_difference_as_percent_of_the_mean_size": 8.6, "mean_absolute_difference_in_changes_between_members_as_percent_of_their_mean_size": 79.6}, "RPBE-D3 against r²SCAN+rVV10": {"on_each_member's_sign": {"agree": 3, "disagree": 0}, "on_each_pair's_order": {"agree": 2, "disagree": 0, "too_close_to_tell": 1}, "mean_difference": 0.19, "mean_absolute_difference_as_percent_of_the_mean_size": 8.5, "mean_absolute_difference_in_changes_between_members_as_percent_of_their_mean_size": 36.7}, "HSE06-D3 against r²SCAN+rVV10": {"on_each_member's_sign": {"agree": 3, "disagree": 0}, "on_each_pair's_order": {"agree": 2, "disagree": 0, "too_close_to_tell": 1}, "mean_difference": -0.0133, "mean_absolute_difference_as_percent_of_the_mean_size": 2.4, "mean_absolute_difference_in_changes_between_members_as_percent_of_their_mean_size": 30.6}, "ωB97M-V against r²SCAN+rVV10": {"on_each_member's_sign": {"agree": 3, "disagree": 0}, "on_each_pair's_order": {"agree": 2, "disagree": 0, "too_close_to_tell": 1}, "mean_difference": 0.107, "mean_absolute_difference_as_percent_of_the_mean_size": 4.8, "mean_absolute_difference_in_changes_between_members_as_percent_of_their_mean_size": 24.5}}}]}